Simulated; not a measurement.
{"series": "Selective deposition: each precursor on a layer of aniline on hydroxylated hexagonal La₂O₃(0001), with 10.0 OH per nm²", "what_changes": "the precursor", "about": "These values are gathered from the members' own records, and the series may have further members that aren't given here. A pair of members is compared in the methods that have both. The methods disagree on it if two put it in opposite orders, each by more than any stated margin, and it's otherwise too close to tell if one is within that margin. Signs are counted likewise. A percentage is null where the mean size is within the margin. Agreement between methods doesn't show that they're right.", "quantities": [{"quantity": "the whole precursor's adsorption energy on the full layer, in eV", "methods_and_checks": ["Plane-wave PAW DFT on slabs in the DFT code. Learned potentials proposed the structures, r²SCAN+rVV10 converged them, and any other method is a single point on those. Energies have no zero-point terms. Each member has the fastest of its searched reactions, by transition-state theory at 250 °C and 10 Pa, so the sort can change along the series. A product can fall back until its by-product leaves, or until a further step uses it up, which is assumed to take a second. An H atom that splits off an arriving molecule on a metal is assumed not to return. The layer is one packing in a small periodic cell, on an ideal slab, and a missing molecule repeats in every cell. A real layer has a range of gaps, and boundaries and dirt, and can spread aside to make room. A co-reactant can also change it, as by hydrolysing a silane's remaining ligands. So these numbers don't say whether a real film grows. No barrier in a layer has been checked against a measurement. Forty cases on layers were searched again, from another seed and with twice the effort. In r²SCAN+rVV10, 76 bound states moved by 0.06 eV on average (5% of the binding), and three were lower by 0.2 to 0.9 eV. 126 reactions' tops moved by 0.15 eV (13% of their mean distance from the gas's level): 12 were lower by 0.2 to 1.3 eV, and 14 higher by 0.2 to 1.0. So the fastest rate at 250 °C moved over a hundredfold on 17 of 75 faces. Both searches share their potentials and their rules for sites, and can miss the same path. These are calculated steps on ideal slabs, and no forecast of whether or where a film grows, even where the methods agree. A rule that we built on such steps called 22 of 50 published cases of selective deposition rightly (44%), where always saying “no selectivity” gets 25."], "members": [{"member": "HfCl₄ [hafnium tetrachloride]", "r²SCAN+rVV10": -0.75, "rev-vdW-DF2": -0.53, "optB88-vdW": -0.75, "HSE06-D3(BJ)": -0.85, "ωB97M-V": -0.95}, {"member": "MoO₂Cl₂ [dichlorodioxomolybdenum]", "r²SCAN+rVV10": -0.81, "rev-vdW-DF2": -0.65, "optB88-vdW": -0.89, "HSE06-D3(BJ)": -0.89}, {"member": "Ru(tmm)(CO)₃ [tricarbonyl(trimethylenemethane)ruthenium]", "r²SCAN+rVV10": -0.7, "rev-vdW-DF2": -0.63, "optB88-vdW": -0.92, "HSE06-D3(BJ)": -0.74, "ωB97M-V": -0.78}]}, {"quantity": "the energy of the fastest reaction's top on the full layer, from the reactants, in eV", "methods_and_checks": ["Plane-wave PAW DFT on slabs in the DFT code. Learned potentials proposed the structures, r²SCAN+rVV10 converged them, and any other method is a single point on those. Energies have no zero-point terms. Each member has the fastest of its searched reactions, by transition-state theory at 250 °C and 10 Pa, so the sort can change along the series. A product can fall back until its by-product leaves, or until a further step uses it up, which is assumed to take a second. An H atom that splits off an arriving molecule on a metal is assumed not to return. The layer is one packing in a small periodic cell, on an ideal slab, and a missing molecule repeats in every cell. A real layer has a range of gaps, and boundaries and dirt, and can spread aside to make room. A co-reactant can also change it, as by hydrolysing a silane's remaining ligands. So these numbers don't say whether a real film grows. No barrier in a layer has been checked against a measurement. Forty cases on layers were searched again, from another seed and with twice the effort. In r²SCAN+rVV10, 76 bound states moved by 0.06 eV on average (5% of the binding), and three were lower by 0.2 to 0.9 eV. 126 reactions' tops moved by 0.15 eV (13% of their mean distance from the gas's level): 12 were lower by 0.2 to 1.3 eV, and 14 higher by 0.2 to 1.0. So the fastest rate at 250 °C moved over a hundredfold on 17 of 75 faces. Both searches share their potentials and their rules for sites, and can miss the same path. These are calculated steps on ideal slabs, and no forecast of whether or where a film grows, even where the methods agree. A rule that we built on such steps called 22 of 50 published cases of selective deposition rightly (44%), where always saying “no selectivity” gets 25."], "members": [{"member": "HfCl₄ [hafnium tetrachloride]", "note": "[C₆H₆N]* + HfCl₄ → Cl* + [C₆H₆N]HfCl₃, where the inhibitor's group is in square brackets. Its top is a constrained structure, and no saddle. Somewhere on its path other bonds changed too, or an inhibitor was pushed up.", "r²SCAN+rVV10": -0.49, "rev-vdW-DF2": -0.12, "optB88-vdW": -0.38, "HSE06-D3(BJ)": -0.61, "ωB97M-V": -0.72}, {"member": "MoO₂Cl₂ [dichlorodioxomolybdenum]", "note": "[C₆H₆N]* + MoO₂Cl₂ → Cl* + [C₆H₆N]MoO₂Cl, where the inhibitor's group is in square brackets. Its top is a constrained structure, and no saddle. Somewhere on its path other bonds changed too, or an inhibitor was pushed up.", "r²SCAN+rVV10": -0.39, "rev-vdW-DF2": -0.14, "optB88-vdW": -0.36, "HSE06-D3(BJ)": -0.57}, {"member": "Ru(tmm)(CO)₃ [tricarbonyl(trimethylenemethane)ruthenium]", "note": "Ru(tmm)(CO)₃ → RuC₇H₆O₃*, with new covalent bonds. Somewhere on its path inhibitors have moved across the face, with no barrier calculated for that. Somewhere on its path other bonds changed too, or an inhibitor was pushed up.", "r²SCAN+rVV10": 1.13, "rev-vdW-DF2": 1.27, "optB88-vdW": 0.95, "HSE06-D3(BJ)": 1.2, "ωB97M-V": 1.2}]}, {"quantity": "the whole precursor's adsorption energy on the layer with one molecule missing, in eV", "methods_and_checks": ["Plane-wave PAW DFT on slabs in the DFT code. Learned potentials proposed the structures, r²SCAN+rVV10 converged them, and any other method is a single point on those. Energies have no zero-point terms. Each member has the fastest of its searched reactions, by transition-state theory at 250 °C and 10 Pa, so the sort can change along the series. A product can fall back until its by-product leaves, or until a further step uses it up, which is assumed to take a second. An H atom that splits off an arriving molecule on a metal is assumed not to return. The layer is one packing in a small periodic cell, on an ideal slab, and a missing molecule repeats in every cell. A real layer has a range of gaps, and boundaries and dirt, and can spread aside to make room. A co-reactant can also change it, as by hydrolysing a silane's remaining ligands. So these numbers don't say whether a real film grows. No barrier in a layer has been checked against a measurement. Forty cases on layers were searched again, from another seed and with twice the effort. In r²SCAN+rVV10, 76 bound states moved by 0.06 eV on average (5% of the binding), and three were lower by 0.2 to 0.9 eV. 126 reactions' tops moved by 0.15 eV (13% of their mean distance from the gas's level): 12 were lower by 0.2 to 1.3 eV, and 14 higher by 0.2 to 1.0. So the fastest rate at 250 °C moved over a hundredfold on 17 of 75 faces. Both searches share their potentials and their rules for sites, and can miss the same path. These are calculated steps on ideal slabs, and no forecast of whether or where a film grows, even where the methods agree. A rule that we built on such steps called 22 of 50 published cases of selective deposition rightly (44%), where always saying “no selectivity” gets 25."], "members": [{"member": "HfCl₄ [hafnium tetrachloride]", "r²SCAN+rVV10": -1.74, "rev-vdW-DF2": -1.47, "optB88-vdW": -1.75, "HSE06-D3(BJ)": -1.96, "ωB97M-V": -1.93}, {"member": "MoO₂Cl₂ [dichlorodioxomolybdenum]", "r²SCAN+rVV10": -1.66, "rev-vdW-DF2": -1.36, "optB88-vdW": -1.64, "HSE06-D3(BJ)": -1.72}, {"member": "Ru(tmm)(CO)₃ [tricarbonyl(trimethylenemethane)ruthenium]", "r²SCAN+rVV10": -0.81, "rev-vdW-DF2": -0.64, "optB88-vdW": -0.97, "HSE06-D3(BJ)": -0.88, "ωB97M-V": -0.92}]}, {"quantity": "the energy of the fastest reaction's top on the layer with one molecule missing, from the reactants, in eV", "methods_and_checks": ["Plane-wave PAW DFT on slabs in the DFT code. Learned potentials proposed the structures, r²SCAN+rVV10 converged them, and any other method is a single point on those. Energies have no zero-point terms. Each member has the fastest of its searched reactions, by transition-state theory at 250 °C and 10 Pa, so the sort can change along the series. A product can fall back until its by-product leaves, or until a further step uses it up, which is assumed to take a second. An H atom that splits off an arriving molecule on a metal is assumed not to return. The layer is one packing in a small periodic cell, on an ideal slab, and a missing molecule repeats in every cell. A real layer has a range of gaps, and boundaries and dirt, and can spread aside to make room. A co-reactant can also change it, as by hydrolysing a silane's remaining ligands. So these numbers don't say whether a real film grows. No barrier in a layer has been checked against a measurement. Forty cases on layers were searched again, from another seed and with twice the effort. In r²SCAN+rVV10, 76 bound states moved by 0.06 eV on average (5% of the binding), and three were lower by 0.2 to 0.9 eV. 126 reactions' tops moved by 0.15 eV (13% of their mean distance from the gas's level): 12 were lower by 0.2 to 1.3 eV, and 14 higher by 0.2 to 1.0. So the fastest rate at 250 °C moved over a hundredfold on 17 of 75 faces. Both searches share their potentials and their rules for sites, and can miss the same path. These are calculated steps on ideal slabs, and no forecast of whether or where a film grows, even where the methods agree. A rule that we built on such steps called 22 of 50 published cases of selective deposition rightly (44%), where always saying “no selectivity” gets 25."], "members": [{"member": "HfCl₄ [hafnium tetrachloride]", "note": "O–H* + HfCl₄ → O–HfCl₃* + HCl. Its top is a constrained structure, and no saddle. The path was still rising at its top, so the true one may be higher, unless that rise was only the springs' strain. Somewhere on its path other bonds changed too, or an inhibitor was pushed up.", "r²SCAN+rVV10": -1.16, "rev-vdW-DF2": -0.89, "optB88-vdW": -1.16, "HSE06-D3(BJ)": -1.4, "ωB97M-V": -1.27}, {"member": "MoO₂Cl₂ [dichlorodioxomolybdenum]", "note": "[C₆H₆N]* + MoO₂Cl₂ → Cl* + [C₆H₆N]MoO₂Cl, where the inhibitor's group is in square brackets. Its top is a constrained structure, and no saddle. Somewhere on its path other bonds changed too, or an inhibitor was pushed up. Its products apart lie higher still.", "r²SCAN+rVV10": -1.37, "rev-vdW-DF2": -1.13, "optB88-vdW": -1.36, "HSE06-D3(BJ)": -1.62}, {"member": "Ru(tmm)(CO)₃ [tricarbonyl(trimethylenemethane)ruthenium]", "note": "Ru(tmm)(CO)₃ → RuC₇H₆O₃*, with new covalent bonds. Somewhere on its path other bonds changed too, or an inhibitor was pushed up.", "r²SCAN+rVV10": 0.19, "rev-vdW-DF2": 0.31, "optB88-vdW": -0.02, "HSE06-D3(BJ)": 0.15, "ωB97M-V": 0.25}]}]}